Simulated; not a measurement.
{"series": "Ordered monolayers: R = ethyl; bare Al(111); 4.84 molecules per nm²", "what_changes": "the head", "about": "These values are gathered from the members' own records, and the series may have further members that aren't given here. A pair of members is compared in the methods that have both. The methods disagree on it if two put it in opposite orders, each by more than any stated margin, and it's otherwise too close to tell if one is within that margin. Signs are counted likewise. A percentage is null where the mean size is within the margin. Agreement between methods doesn't show that they're right.", "quantities": [{"quantity": "the energy of the equation, per molecule, in eV", "methods_and_checks": ["Plane-wave PAW DFT in VASP 6.6.1, at 0 K with no vibrations. rev-vdW-DF2 relaxed the structures, and r²SCAN+rVV10, optB88-vdW and BEEF-vdW are single points on those. This slab is thin: in single points with six more planes, three layers bound 0.05 to 0.14 eV (3 to 4%) more weakly, and their changes of work function were up to 0.1 eV (8%) more negative. These calculations missed our marks against measured monolayers, as their changes of work function are off by 69 to 87%, mostly too negative, and their energies are unchecked. A second, harder search of 55 random layers found a packing over 0.1 eV lower for 3 of them, by up to 0.3 eV (16%). It moved their changes of work function, which depend strongly on the packing, by about 0.14 eV (12%) on average, and by up to 1.6 eV."], "members": [{"member": "R–COOH → RCOO* + ½ H₂", "rev-vdW-DF2": -1.94, "r²SCAN+rVV10": -1.98, "optB88-vdW": -2.15, "BEEF-vdW": -1.76}, {"member": "R–PO(OH)₂ → RPO₃H* + ½ H₂", "rev-vdW-DF2": -2.52, "r²SCAN+rVV10": -2.57, "optB88-vdW": -2.75, "BEEF-vdW": -2.15}, {"member": "R–SH → RS* + ½ H₂", "rev-vdW-DF2": -1.27, "r²SCAN+rVV10": -1.22, "optB88-vdW": -1.36, "BEEF-vdW": -1.06}], "agreement": {"margin": 0.1, "all methods": {"on_each_member's_sign": {"agree": 3, "disagree": 0}, "on_each_pair's_order": {"agree": 3, "disagree": 0}}, "r²SCAN+rVV10 against rev-vdW-DF2": {"on_each_member's_sign": {"agree": 3, "disagree": 0}, "on_each_pair's_order": {"agree": 3, "disagree": 0}, "mean_difference": -0.0133, "mean_absolute_difference_as_percent_of_the_mean_size": 2.4, "mean_absolute_difference_in_changes_between_members_as_percent_of_their_mean_size": 8.0}, "optB88-vdW against rev-vdW-DF2": {"on_each_member's_sign": {"agree": 3, "disagree": 0}, "on_each_pair's_order": {"agree": 3, "disagree": 0}, "mean_difference": -0.177, "mean_absolute_difference_as_percent_of_the_mean_size": 9.2, "mean_absolute_difference_in_changes_between_members_as_percent_of_their_mean_size": 11.2}, "BEEF-vdW against rev-vdW-DF2": {"on_each_member's_sign": {"agree": 3, "disagree": 0}, "on_each_pair's_order": {"agree": 3, "disagree": 0}, "mean_difference": 0.253, "mean_absolute_difference_as_percent_of_the_mean_size": 13.3, "mean_absolute_difference_in_changes_between_members_as_percent_of_their_mean_size": 15.2}}}, {"quantity": "the change of work function, in eV", "methods_and_checks": ["Plane-wave PAW DFT in VASP 6.6.1, at 0 K with no vibrations. rev-vdW-DF2 relaxed the structures, and r²SCAN+rVV10, optB88-vdW and BEEF-vdW are single points on those. This slab is thin: in single points with six more planes, three layers bound 0.05 to 0.14 eV (3 to 4%) more weakly, and their changes of work function were up to 0.1 eV (8%) more negative. These calculations missed our marks against measured monolayers, as their changes of work function are off by 69 to 87%, mostly too negative, and their energies are unchecked. A second, harder search of 55 random layers found a packing over 0.1 eV lower for 3 of them, by up to 0.3 eV (16%). It moved their changes of work function, which depend strongly on the packing, by about 0.14 eV (12%) on average, and by up to 1.6 eV."], "members": [{"member": "R–COOH → RCOO* + ½ H₂", "rev-vdW-DF2": -1.74, "r²SCAN+rVV10": -1.9, "optB88-vdW": -1.69, "BEEF-vdW": -1.66}, {"member": "R–PO(OH)₂ → RPO₃H* + ½ H₂", "rev-vdW-DF2": -2.14, "r²SCAN+rVV10": -2.27, "optB88-vdW": -2.09, "BEEF-vdW": -2.06}, {"member": "R–SH → RS* + ½ H₂", "rev-vdW-DF2": -0.94, "r²SCAN+rVV10": -1.04, "optB88-vdW": -0.88, "BEEF-vdW": -0.86}], "agreement": {"margin": 0.3, "all methods": {"on_each_member's_sign": {"agree": 3, "disagree": 0}, "on_each_pair's_order": {"agree": 3, "disagree": 0}}, "r²SCAN+rVV10 against rev-vdW-DF2": {"on_each_member's_sign": {"agree": 3, "disagree": 0}, "on_each_pair's_order": {"agree": 3, "disagree": 0}, "mean_difference": -0.13, "mean_absolute_difference_as_percent_of_the_mean_size": 8.1, "mean_absolute_difference_in_changes_between_members_as_percent_of_their_mean_size": 5.0}, "optB88-vdW against rev-vdW-DF2": {"on_each_member's_sign": {"agree": 3, "disagree": 0}, "on_each_pair's_order": {"agree": 3, "disagree": 0}, "mean_difference": 0.0533, "mean_absolute_difference_as_percent_of_the_mean_size": 3.3, "mean_absolute_difference_in_changes_between_members_as_percent_of_their_mean_size": 0.8}, "BEEF-vdW against rev-vdW-DF2": {"on_each_member's_sign": {"agree": 3, "disagree": 0}, "on_each_pair's_order": {"agree": 3, "disagree": 0}, "mean_difference": 0.08, "mean_absolute_difference_as_percent_of_the_mean_size": 5.0, "mean_absolute_difference_in_changes_between_members_as_percent_of_their_mean_size": 0.0}}}]}